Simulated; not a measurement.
{"formula": "Lu3Y5O12", "space_group": "P1", "property": "Bader charges", "method": {"name": "r²SCAN, with Bader's analysis of the density", "program": "our DFT code", "known_error": "In our tests on over 100 crystals, our DFT code's and VASP's mean charges of an element differed by 0.01 e in the median, and by about 0.3 e at most, in perchlorates, where our DFT code's match a calculation with all the electrons."}, "notes": ["A Bader charge is not an oxidation state: in a salt it's usually smaller, and in an alloy it also counts how the atoms share the space.", "Our own script averages the atoms' charges, and gives any maximum of the density on a bond between two like atoms of a non-metal or metalloid to those atoms.", "The remaining notes are on the crystal's structure and ground state.", "The gap in r²SCAN is typically 20 to 30% too narrow, by our tests."], "structure": {"cell": {"a": 9.106, "b": 9.097, "c": 9.114, "alpha": 109.45, "beta": 109.54, "gamma": 109.42}, "sites": [["Lu", "1a", 0, 0, 0], ["Lu", "1a", 0.0335, 0.8156, 0.2806], ["Lu", "1a", 0.2481, 0.7827, 0.9656], ["Lu", "1a", 0.314, 0.2822, 0.5297], ["Lu", "1a", 0.533, 0.7504, 0.7176], ["Lu", "1a", 0.8152, 0.2813, 0.0314], ["Y", "1a", 0.0323, 0.315, 0.782], ["Y", "1a", 0.0653, 0.564, 0.4988], ["Y", "1a", 0.2815, 0.5325, 0.2494], ["Y", "1a", 0.2835, 0.0317, 0.7475], ["Y", "1a", 0.5009, 0.5013, 0.9977], ["Y", "1a", 0.5302, 0.2482, 0.2148], ["Y", "1a", 0.5627, 0.0638, 0.4984], ["Y", "1a", 0.7519, 0.7831, 0.4685], ["Y", "1a", 0.7823, 0.5343, 0.7528], ["Y", "1a", 0.7819, 0.0306, 0.2456], ["O", "1a", 0.0103, 0.5241, 0.7083], ["O", "1a", 0.0131, 0.7931, 0.5188], ["O", "1a", 0.026, 0.7645, 0.0243], ["O", "1a", 0.0384, 0.5629, 0.2333], ["O", "1a", 0.0533, 0.2588, 0.0108], ["O", "1a", 0.0565, 0.0769, 0.2795], ["O", "1a", 0.2403, 0.2614, 0.7339], ["O", "1a", 0.2458, 0.0407, 0.9849], ["O", "1a", 0.2727, 0.4885, 0.4783], ["O", "1a", 0.2932, 0.5785, 0.0209], ["O", "1a", 0.3095, 0.0199, 0.5048], ["O", "1a", 0.3288, 0.8035, 0.7645], ["O", "1a", 0.5073, 0.9856, 0.2133], ["O", "1a", 0.5105, 0.8033, 0.4935], ["O", "1a", 0.5218, 0.5017, 0.2592], ["O", "1a", 0.5402, 0.3045, 0.4786], ["O", "1a", 0.5511, 0.5452, 0.7886], ["O", "1a", 0.5562, 0.2713, 0.9763], ["O", "1a", 0.7394, 0.0008, 0.9742], ["O", "1a", 0.7563, 0.7614, 0.2058], ["O", "1a", 0.7706, 0.2926, 0.7839], ["O", "1a", 0.7958, 0.7757, 0.7222], ["O", "1a", 0.8136, 0.3018, 0.2888], ["O", "1a", 0.8238, 0.0638, 0.518]], "relaxed_in": "r²SCAN", "starting_structure": "a guess, made by putting other elements into another crystal's structure, and relaxing or resizing it with learned potentials"}, "values": {"mean_charges_e": {"Lu": 2.18, "Y": 2.21, "O": -1.47}, "mean_basin_volumes_Å3": {"Lu": 12.5, "Y": 12.8, "O": 15.8}}, "ground_state": {"method": "r²SCAN", "program": "our DFT code", "energy_above_hull_meV_per_atom": 2, "magnetic_order": "none"}, "run_times": {"this_property": ["Our DFT code, r²SCAN single point with Bader charges (40 atoms, 4×4×4 k-mesh): 75 s on 16 vCPUs (AMD EPYC)."]}}